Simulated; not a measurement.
{"material": "I4/mmm Mn₂Au(001) on F-43m CdTe(100)", "family": "metals on semiconductors and insulators", "design": {"substrate": "CdTe", "film": "Mn2Au", "fit": 1}, "method": "One abrupt interface between two stoichiometric slabs in vacuum, at 0 K, with the film strained to the substrate. Indices are on the axes of each space group's standard setting. Each crystal was relaxed beforehand in r²SCAN+rVV10 in VASP. The learned potential PET-MAD ranked its faces and endings, and with D3 chose the arrangement, and but for magnetic metals and some other magnets set the film's thinning and inner displacements and each slab's far face, which DFT holds as they are. r²SCAN+rVV10 in our DFT code (PAW, 480 eV, dipole correction) relaxed up to 6 Å on each side of the interface, and the same atoms of each slab alone, for up to three pairs of endings. The values are those of the pair with the highest work of separation less the cost of its two cuts, which is the potential's less what the bare slabs gain in DFT. Band edges are those of the unstrained bulk crystals in HSE06, plus any spin–orbit shift from r²SCAN in VASP, lined up by the atoms' potentials in each slab's middle, and followed to the interface along any field there.", "check_against_measurements": {"summary": "The barriers were compared with published measurements on 249 pairs, whatever face was measured and with a pair's two barriers related by its measured gap, and were 0.45 eV off for electrons and 0.53 for holes (root mean square), with the largest misses on wide gaps. Their differences between two substrates under one metal beat predicting none, though for electrons only narrowly without the gaps of over 5 eV, but those between two metals on one substrate didn't: they were 0.44 eV off against 0.38, though 70% of those measured at 0.2 eV or more had the right sign. The works were compared with those of 62 pairs, mostly from liquid drops on ceramics or glass and then raised by 28% (the median by which the solid metals' calculated surface energies exceed their liquids' measured surface tensions), and were 0.76 J/m² too high on average, most of all on nitrides, SiC and diamond, and their differences were worse than predicting none (1.04 against 0.54 J/m²). The dipole is unchecked. Where two metals' barriers were calculated to differ by 0.65 eV or more, the measured difference was typically a third of that, so a ranking of metals is the calculation's, and may not hold in real contacts. The 25 electron barriers that were calculated at 0.6 eV or less, with 1.5 eV or more for holes, were 0.5 eV too low on average. About a fifth of the library was added after this comparison: most of its magnets, ordered alloys and semimetals, every crystal of over 24 atoms, and those with Pr, Nd or a noble gas. Eleven electron barriers with those metals, seven of them Cr's, were then 0.77 eV off, or 0.43 without Cr on BN, which was 2.2 eV too low. Three more were stopped unfinished.", "properties": {"electron barrier": {"bar": "missed, with an error in a change of substrate of 0.63 eV, against a bar of 0.40 and 1.31 for predicting no change", "least_change_taken_as_resolved": "0.65 eV"}, "hole barrier": {"bar": "missed, with an error in a change of substrate of 0.80 eV, against a bar of 0.40 and 1.71 for predicting no change", "least_change_taken_as_resolved": "0.8 eV"}}, "failed": {"a barrier's change between two metals on one substrate": "an error of 0.44 eV, against a bar of 0.40 and 0.38 for predicting no change", "work of separation": "an error in a change of 1.04 J/m², against a bar of 0.45 and 0.54 for predicting no change"}}, "known_limit": "Against measurements of liquid metals on crystals with a gap, this method's works of separation did worse than predicting no change. They are those of ideal, clean faces, and can be many times the measured ones, above all on diamond, SiC and nitrides. Our DFT code often warns that a k-mesh, which is shifted off Γ, lacks the crystal's symmetry. For 107 bulk crystals with that warning, the HSE06 gaps were within 0.1 eV of VASP's. Its effect on the slabs is untested.", "warnings": ["r²SCAN often makes a magnetic metal's moments too large, as it may Mn₂Au's.", "Nothing tests how far the two crystals would react in time, or whether this interface could be grown. Other faces, endings or oxygen contents can give very different values."], "caution": "Some of these results are doubtful; see the notes after them.", "substrate": {"formula": "CdTe", "space_group": "F-43m", "lattice_lengths_A": [6.527, 6.527, 6.527], "face": "(100)", "cells_in_the_ending": 2, "outer_planes_before_relaxing": "Te, Cd₂ at 1.6 Å", "on_the_relaxed_bare_face": "each element's outermost atom lies at a depth of 0.0 Å for Te and 2.1 Å for Cd", "hse06_gap_eV": 1.29, "r2scan_rvv10_gap_without_spin_orbit_coupling_eV": 1.17, "spin_orbit_coupling_included": true, "bare_ionisation_energy_eV": 6.25, "bare_electron_affinity_eV": 4.96}, "film": {"formula": "Mn2Au", "space_group": "I4/mmm", "lattice_lengths_A": [3.306, 3.306, 8.453], "face": "(001)", "cells_in_the_ending": 1, "outer_planes_before_relaxing": "Mn, Mn at 1.4 Å, Au at 2.8 Å", "on_the_relaxed_bare_face": "each element's outermost atom lies at a depth of 0.0 Å for Mn and 2.8 Å for Au", "space_group_note": "The group is that without the spins. The cell was relaxed in a magnetic order of lower symmetry.", "note": "The lattice lengths are the unstrained crystal's, and the bare levels the strained film's.", "bare_work_function_eV": 3.93}, "fit": "4 cells of Mn₂Au(001) on 2 of CdTe(100), with [100] along [001], in 42.6 Å² and 64 atoms; the film is strained by −1.3% and −1.3% in the plane and +1.4% along its normal", "values": {"electron_barrier_eV": 0.35, "hole_barrier_eV": 0.94, "work_of_separation_J_per_m2": 1.55, "shortest_distance_across_A": 2.67, "interface_dipole_eV": -1.38}, "standard_errors": {}, "definitions": {"electron_barrier_eV": "The substrate's conduction edge less the Fermi level.", "hole_barrier_eV": "The Fermi level less the substrate's valence edge.", "work_of_separation_J_per_m2": "The energy to part the interface into two relaxed slabs, with the film still strained.", "shortest_distance_across_A": "The shortest distance between an atom of the substrate and one of the film.", "interface_dipole_eV": "How far joining raises the film's levels against the substrate's, from where a common vacuum level puts them."}, "search": ["the learned potential PET-MAD, with D3's dispersion, relaxed 32 placings of 4 pairs of endings, and has a work of separation of 2.46 J/m² for this one", "CdTe(100) is made neutral by a partly filled outer plane, and ends, before relaxing and in 2 cells of its face, in Te, Cd₂ at 1.6 Å", "Mn₂Au ends, before relaxing and in one cell of its face, in Mn, Mn at 1.4 Å, Au at 2.8 Å", "the potential has no spin, and was given V in place of Mn", "in the search, magnetic Mn₂Au kept its bulk's structure throughout"], "other_endings": ["in the same DFT with CdTe ending in Cd, Te₂ at 1.6 Å and Mn₂Au ending in Au, Mn at 1.4 Å, Mn at 2.8 Å, which ranks 0.18 J/m² behind: electron barrier 0.42 eV, hole barrier 0.88 eV, dipole +0.23 eV and work of separation 1.11 J/m², with a bare ionisation energy of 5.30 eV for CdTe, a bare work function of 4.66 eV for Mn₂Au and Au–Te nearest across (its joined cell's furthest atom, of Cd, moved 0.55 Å; less sure, for a rearranged bare slab)", "in the same DFT with CdTe ending in Cd, Te₂ at 1.6 Å, which ranks 0.25 J/m² behind: electron barrier −0.16 eV, hole barrier 1.45 eV, dipole +0.07 eV and work of separation 1.05 J/m², with a bare ionisation energy of 5.30 eV for CdTe and Mn–Cd nearest across (its joined cell's furthest atom, of Cd, moved 2.66 Å; less sure, for charge in r²SCAN's own bands, a negative barrier, a rearranged joined cell and a rearranged bare slab)"], "bonding": "shortest distance across 2.67 Å (Mn–Te, the film's atom first); contacts within 1.17 times their covalent radii and 0.7 Å of both atoms' shortest: Mn–Te 11.7 per nm² at 2.67–2.77 Å, Mn–Cd 23.5 per nm² at 2.98–3.21 Å", "magnetism": ["bulk Mn₂Au is antiferromagnetic, with 4.0 µB on Mn, which came lowest from 8 collinear starts in VASP's r²SCAN before it was relaxed, by 216 meV for each magnetic atom; longer and non-collinear orders weren't tried, and the real crystal's may differ", "in our DFT code's spheres, which differ from VASP's, its magnetic atoms nearest the interface have 3.9 to 4.0 µB on Mn, against 4.2 µB on Mn at the bare face; inside the slab they have 3.9 µB on Mn", "Mn₂Au's cells are counted as magnetic ones, and its slab's moments needn't cancel", "with spins started as in the bulk, the joined cell has 1.2 µB, and its parts 0.8"], "moments_of_the_structures_atoms_bohr_magnetons": [0.0, -0.0, -0.0, 0.0, 0.0, 0.0, -0.0, 0.0, 0.0, 0.0, 0.0, 0.0, 0.0, 0.0, 0.0, 0.0, 0.0, 0.0, 0.0, 0.01, 0.01, 0.01, 0.0, 0.05, 0.05, 0.02, 0.02, 0.0, -0.08, -4.01, 3.95, -0.0, -3.91, 3.89, -0.0, -3.6, 3.96, -0.08, -4.01, 3.96, -0.0, -3.91, 3.94, -0.0, -3.84, 3.92, -0.08, -4.01, 3.96, -0.0, -3.91, 3.94, -0.0, -3.84, 3.93, -0.08, -4.01, 3.95, -0.0, -3.91, 3.89, -0.0, -3.92, 3.96], "structure": {"cell_A": [[4.615, 4.615, 0.0], [-4.615, 4.615, 0.0], [0.0, 0.0, 48.0]], "symbols": "Te Cd Cd Te Te Cd Cd Te Te Cd Cd Te Te Cd Cd Te Te Cd Cd Te Te Cd Cd Te Te Cd Cd Te Au Mn Mn Au Mn Mn Au Mn Mn Au Mn Mn Au Mn Mn Au Mn Mn Au Mn Mn Au Mn Mn Au Mn Mn Au Mn Mn Au Mn Mn Au Mn Mn", "substrate_atoms": 28, "positions_from_the_learned_potential_A": [[-0.02, 2.3, 6.54], [0.0, 0.59, 8.61], [0.01, 4.02, 8.6], [2.31, 4.62, 10.14], [-2.3, 4.62, 10.13], [-2.28, 6.93, 11.78], [2.29, 6.94, 11.78], [0.0, 2.31, 13.4], [-0.0, 6.92, 13.4], [-4.62, 4.62, 15.04], [0.0, 4.62, 15.04], [2.31, 4.62, 16.67], [-2.31, 4.62, 16.67], [-2.31, 6.92, 18.3], [-2.31, 2.31, 18.3], [-0.0, 2.31, 19.93], [-0.0, 6.92, 19.93], [-4.62, 4.62, 21.56], [0.0, 4.62, 21.56], [2.31, 4.62, 23.19], [-2.31, 4.62, 23.19], [-2.31, 6.92, 24.91], [2.3, 6.92, 24.7], [-0.15, 2.29, 26.44], [0.15, 6.91, 26.45], [-0.01, 9.21, 28.29], [-0.01, 4.59, 28.29], [-2.31, 6.9, 28.75], [-0.01, 2.28, 41.46], [2.3, 6.9, 40.01], [-0.01, 2.28, 38.62], [2.3, 6.9, 37.17], [-0.01, 2.28, 35.73], [-2.31, 6.9, 34.33], [-0.01, 2.28, 32.89], [2.3, 6.9, 31.44], [-0.01, 2.28, 30.04], [2.3, 4.59, 41.46], [-0.01, 4.59, 40.01], [2.3, 4.59, 38.62], [-0.01, 4.59, 37.17], [2.3, 4.59, 35.73], [-0.01, 9.21, 34.33], [2.3, 4.59, 32.89], [-0.01, 4.59, 31.44], [2.3, 4.59, 30.04], [-2.31, 4.59, 41.46], [-0.01, 9.21, 40.01], [-2.31, 4.59, 38.62], [-0.01, 9.21, 37.17], [-2.31, 4.59, 35.73], [-0.01, 4.59, 34.33], [-2.31, 4.59, 32.89], [-0.01, 9.21, 31.44], [-2.31, 4.59, 30.04], [-0.01, 6.9, 41.46], [-2.31, 6.9, 40.01], [-0.01, 6.9, 38.62], [-2.31, 6.9, 37.17], [-0.01, 6.9, 35.73], [2.3, 6.9, 34.33], [-0.01, 6.9, 32.89], [-2.31, 6.9, 31.44], [-0.01, 6.9, 30.04]], "relaxed_positions_A": [[-0.02, 2.3, 6.54], [0.0, 0.59, 8.61], [0.01, 4.02, 8.6], [2.31, 4.62, 10.14], [-2.3, 4.62, 10.13], [-2.28, 6.93, 11.78], [2.29, 6.94, 11.78], [0.0, 2.31, 13.4], [0.0, 6.92, 13.4], [-4.62, 4.62, 15.04], [0.0, 4.62, 15.04], [2.31, 4.62, 16.67], [-2.31, 4.62, 16.67], [-2.31, 6.92, 18.3], [-2.31, 2.31, 18.3], [0.0, 2.31, 19.93], [0.0, 6.92, 19.93], [-4.62, 4.62, 21.56], [0.0, 4.62, 21.56], [2.31, 4.62, 23.19], [-2.31, 4.62, 23.19], [-2.31, 6.92, 24.89], [2.31, 6.92, 24.75], [-0.11, 2.3, 26.46], [0.11, 6.91, 26.46], [-0.01, 9.22, 28.33], [0.0, 4.6, 28.33], [-2.31, 6.9, 29.02], [-0.0, 2.29, 41.56], [2.3, 6.9, 40.11], [-0.0, 2.29, 38.72], [2.3, 6.9, 37.27], [-0.0, 2.29, 35.82], [-2.31, 6.9, 34.47], [-0.02, 2.29, 33.02], [2.3, 6.9, 31.59], [-0.2, 2.29, 30.2], [2.3, 4.59, 41.56], [-0.0, 4.59, 40.11], [2.3, 4.59, 38.72], [-0.0, 4.59, 37.27], [2.3, 4.59, 35.82], [-0.0, 9.21, 34.46], [2.3, 4.61, 33.02], [-0.0, 4.59, 31.54], [2.3, 4.77, 30.23], [-2.31, 4.59, 41.56], [-0.0, 9.21, 40.11], [-2.31, 4.59, 38.72], [-0.0, 9.21, 37.27], [-2.31, 4.59, 35.82], [-0.0, 4.59, 34.46], [-2.31, 4.58, 33.02], [-0.0, 9.21, 31.54], [-2.31, 4.41, 30.23], [-0.0, 6.9, 41.56], [-2.31, 6.9, 40.11], [-0.0, 6.9, 38.72], [-2.31, 6.9, 37.27], [-0.0, 6.9, 35.82], [2.3, 6.9, 34.48], [0.01, 6.9, 33.02], [-2.31, 6.9, 31.69], [0.2, 6.9, 30.2]], "largest_force_eV_per_A": 0.046}, "notes_on_the_results": {"warnings": ["CdTe's bare levels, and so the dipole, are those of its partly filled plane, and may be far from a real surface's. So may the line-up, where the crystals hardly bond.", "The joined cell has rearranged, moving an atom of Te in CdTe by 2.4 Å, and another search could end elsewhere."]}, "run_times": ["structure search with the learned potential PET-MAD and D3 (64 atoms): 176 s on 16 vCPUs (AMD EPYC).", "r²SCAN+rVV10 potentials and edges of a bulk crystal in our DFT code (2 atoms): 4 s on 16 vCPUs (AMD EPYC).", "HSE06 band edges of a bulk crystal in our DFT code (2 atoms): 9 s on 16 vCPUs (AMD EPYC).", "r²SCAN+rVV10 relaxation of a slab in our DFT code, 7 runs (28 to 64 atoms): 33 to 1,933 s each on 16 vCPUs (AMD EPYC, Intel Xeon).", "r²SCAN+rVV10 single point of a slab in our DFT code, 3 runs (64 atoms): 150 to 224 s each on 60 vCPUs (AMD EPYC, Intel Xeon).", "r²SCAN+rVV10 single point of a slab in our DFT code, 4 runs (28 to 36 atoms): 26 to 49 s each on 16 vCPUs (AMD EPYC)."]}